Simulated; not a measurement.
{"material": "Pnma PrScO₃(100) on Pnma LaFeO₃(100)", "family": "junctions of semiconductors and insulators", "design": {"substrate": "LaFeO3", "film": "PrScO3", "fit": 1}, "method": "One abrupt interface between two stoichiometric slabs in vacuum, at 0 K, with the film strained to the substrate. Indices are on the axes of each space group's standard setting. Each crystal was relaxed beforehand in r²SCAN+rVV10 in VASP. The learned potential PET-MAD ranked its faces and endings, and with D3 chose the arrangement, and but for magnetic metals and some other magnets set the film's thinning and inner displacements and each slab's far face, which DFT holds as they are. r²SCAN+rVV10 in our DFT code (PAW, 480 eV, dipole correction) relaxed up to 6 Å on each side of the interface, and the same atoms of each slab alone, for up to three pairs of endings. The values are those of the pair with the highest work of separation less the cost of its two cuts, which is the potential's less what the bare slabs gain in DFT. Band edges are those of the unstrained bulk crystals in HSE06, plus any spin–orbit shift from r²SCAN in VASP, lined up by the atoms' potentials in each slab's middle, and followed to the interface along any field there.", "check_against_measurements": {"summary": "The valence offsets were compared with published measurements on 103 pairs, whatever face was measured, and the conduction offsets on 40, many of them derived from measured gaps. They were 0.91 and 0.93 eV off (root mean square). Half of the valence offsets were within 0.38 eV, but 19 missed by over 1 eV, and the worst by 3.9 eV. Sorted afterwards, those with a face that is said to be made neutral by a partly filled plane, or with a warning of a field, did no better than predicting no change, and those with a gap of over 6 eV were about 1.2 eV off. The work and the dipole are unchecked. About a fifth of the library was added after this comparison: most of its magnets, ordered alloys and semimetals, every crystal of over 24 atoms, and those with Pr, Nd or a noble gas.", "properties": {"valence offset": {"bar": "missed, with a mean error in a change of 0.92 eV, against a bar of 0.35 and 1.76 for predicting no change", "least_change_taken_as_resolved": "0.95 eV"}, "conduction offset": {"bar": "missed, with a mean error in a change of 0.70 eV, against a bar of 0.35 and 1.42 for predicting no change", "least_change_taken_as_resolved": "0.95 eV"}}}, "warnings": ["HSE06 can miss a magnet's gap by over 1 eV. It makes those of iron(III)'s and chromium(III)'s oxides too wide, and those of manganese(II)'s compounds too narrow.", "The 4f electrons of Pr are held in the core, as for a trivalent atom, by pslibrary's PAW files with an added f projector that was set by agreement with VASP.", "In real PrScO₃, 4f levels can lie inside this gap, which may then be narrower by over 1 eV, with a higher valence edge, and neither code has them.", "Nothing tests how far the two crystals would react in time, or whether this interface could be grown. Other faces, endings or oxygen contents can give very different values."], "substrate": {"formula": "LaFeO3", "space_group": "Pnma", "lattice_lengths_A": [5.544, 7.82, 5.533], "face": "(100)", "cells_in_the_ending": 1, "outer_planes_before_relaxing": "O₂, LaFe₂O₂ at 1.2 Å, La at 1.4 Å, O₂ at 2.4 Å", "on_the_relaxed_bare_face": "each element's outermost atom lies at a depth of 0.0 Å for O, 0.8 Å for La and 1.0 Å for Fe", "space_group_note": "The group is that without the spins. The cell was relaxed in a magnetic order of lower symmetry.", "hse06_gap_eV": 3.66, "r2scan_rvv10_gap_without_spin_orbit_coupling_eV": 1.7, "spin_orbit_coupling_included": false, "bare_ionisation_energy_eV": 6.54, "bare_electron_affinity_eV": 2.88}, "film": {"formula": "PrScO3", "space_group": "Pnma", "lattice_lengths_A": [5.805, 8.038, 5.608], "face": "(100)", "cells_in_the_ending": 1, "outer_planes_before_relaxing": "O₂, PrO at 0.9 Å, Sc₂O at 1.2 Å, Pr at 1.5 Å", "on_the_relaxed_bare_face": "each element's outermost atom lies at a depth of 0.0 Å for O, 0.7 Å for Pr and 0.9 Å for Sc", "note": "The lattice lengths are the unstrained crystal's, and the bare levels the strained film's.", "hse06_gap_eV": 6.07, "r2scan_rvv10_gap_without_spin_orbit_coupling_eV": 4.87, "spin_orbit_coupling_included": true, "bare_ionisation_energy_eV": 7.11, "bare_electron_affinity_eV": 1.05}, "fit": "1 cell of PrScO₃(100) on 1 of LaFeO₃(100), with [001] along [001], in 43.3 Å² and 140 atoms; the film is strained by −1.3% and −2.7% in the plane and +1.8% along its normal", "values": {"valence_offset_eV": -0.88, "conduction_offset_eV": 1.53, "work_of_separation_J_per_m2": 2.9, "shortest_distance_across_A": 2.02, "interface_dipole_eV": -0.31, "alignment": "straddling (type I), with the lower conduction edge in LaFeO₃ and the higher valence edge in LaFeO₃"}, "standard_errors": {"valence_offset_eV": 0.03, "conduction_offset_eV": 0.03}, "definitions": {"valence_offset_eV": "The film's valence edge less the substrate's.", "conduction_offset_eV": "The film's conduction edge less the substrate's.", "work_of_separation_J_per_m2": "The energy to part the interface into two relaxed slabs, with the film still strained.", "shortest_distance_across_A": "The shortest distance between an atom of the substrate and one of the film.", "interface_dipole_eV": "How far joining raises the film's levels against the substrate's, from where a common vacuum level puts them.", "standard_errors": "Rough allowances for tied endings, a field in a slab, charge in r²SCAN's bands or a semimetal's gap on the k-mesh. They aren't statistical, and leave out the method's own error."}, "search": ["the learned potential PET-MAD, with D3's dispersion, relaxed 32 placings of 2 pairs of endings, and has a work of separation of 3.12 J/m² for this one", "LaFeO₃ ends, before relaxing and in one cell of its face, in O₂, LaFe₂O₂ at 1.2 Å, La at 1.4 Å, O₂ at 2.4 Å", "PrScO₃ ends, before relaxing and in one cell of its face, in O₂, PrO at 0.9 Å, Sc₂O at 1.2 Å, Pr at 1.5 Å", "the potential has no spin, and was given Ga in place of Fe and La in place of Pr"], "other_endings": ["in the same DFT with LaFeO₃ ending in O, O at 0.4 Å, LaFe₂O₂ at 1.5 Å, La at 1.7 Å (the cut goes through a plane of O₂, and leaves it partly filled, with O), which ranks 0.05 J/m² behind: valence offset −0.95 eV, conduction offset +1.46 eV, dipole −0.30 eV and work of separation 2.90 J/m², with a bare ionisation energy of 6.46 eV for LaFeO₃ and O–Fe nearest across (its joined cell's furthest atom, of O, moved 2.92 Å; less sure, for a field in a slab, a rearranged joined cell and a rearranged bare slab)", "another pair of endings ties with the first, in this ranking or in the potential's alone, so its values could have come first"], "bonding": "shortest distance across 2.02 Å (O–Fe, the film's atom first); contacts within 1.17 times their covalent radii and 0.7 Å of both atoms' shortest: O–Fe 4.6 per nm² at 2.02 Å, Sc–O 4.6 per nm² at 2.09 Å, Pr–O 6.9 per nm² at 2.51–2.55 Å, O–La 6.9 per nm² at 2.51–2.72 Å", "magnetism": ["bulk LaFeO₃ is antiferromagnetic, with 4.0 µB on Fe, which came lowest from 4 collinear starts in VASP's r²SCAN before it was relaxed, by 93 meV for each magnetic atom; longer and non-collinear orders weren't tried, and the real crystal's may differ", "in our DFT code's spheres, which differ from VASP's, its magnetic atoms nearest the interface have 3.8 µB on Fe, against 3.6 µB on Fe at the bare face; inside the slab they have 3.8 µB on Fe", "LaFeO₃'s cells are counted as magnetic ones, and its slab's moments needn't cancel", "LaFeO₃'s edges leave out spin–orbit coupling", "with spins started as in the bulk, the joined cell has 0.0 µB, and its parts 0.0"], "moments_of_the_structures_atoms_bohr_magnetons": [-0.18, 0.18, 0.0, 0.0, 3.6, -3.6, -0.0, -0.0, 0.01, -0.01, -0.06, 0.06, -0.0, -0.0, -3.72, 3.73, 0.0, -0.0, 0.0, -0.0, -0.01, 0.01, -0.0, 0.0, 3.78, -3.78, -0.0, 0.0, -0.0, 0.0, 0.0, -0.0, -0.0, 0.0, -3.79, 3.79, -0.0, 0.0, 0.01, -0.01, -0.0, 0.0, 0.0, 0.0, 3.78, -3.78, -0.0, -0.0, -0.0, 0.0, 0.0, -0.0, -0.0, 0.0, -3.77, 3.77, 0.0, 0.0, 0.0, -0.0, -0.01, 0.01, -0.0, 0.0, 3.82, -3.82, -0.0, 0.0, -0.11, 0.11, -0.0, -0.0, -0.0, -0.0, -0.0, -0.0, -0.0, -0.0, 0.0, 0.0, 0.0, 0.0, -0.0, 0.0, -0.0, -0.0, 0.0, -0.0, 0.0, 0.0, 0.0, 0.0, -0.0, 0.0, -0.0, -0.0, 0.0, -0.0, 0.0, 0.0, 0.0, 0.0, -0.0, 0.0, -0.0, -0.0, 0.0, -0.0, -0.0, 0.0, -0.0, 0.0, -0.0, 0.0, 0.0, -0.0, 0.0, -0.0, -0.0, 0.0, -0.0, 0.0, -0.0, 0.0, 0.0, -0.0, -0.0, -0.0, -0.0, 0.0, -0.0, 0.0, -0.0, 0.0, 0.01, -0.01, 0.0, 0.0, -0.1, 0.1], "structure": {"cell_A": [[5.533, 0.0, 0.0], [0.0, 7.82, 0.0], [0.0, 0.0, 53.76]], "symbols": "O O La O Fe Fe O La O O O O La O Fe Fe O La O O O O La O Fe Fe O La O O O O La O Fe Fe O La O O O O La O Fe Fe O La O O O O La O Fe Fe O La O O O O La O Fe Fe O La O O O O Pr O Sc Sc O Pr O O O O Pr O Sc Sc O Pr O O O O Pr O Sc Sc O Pr O O O O Pr O Sc Sc O Pr O O O O Pr O Sc Sc O Pr O O O O Pr O Sc Sc O Pr O O O O Pr O Sc Sc O Pr O O", "substrate_atoms": 70, "positions_from_the_learned_potential_A": [[3.8, 3.82, 7.41], [3.81, 0.09, 7.41], [2.93, 5.87, 8.24], [0.4, 1.96, 8.28], [5.38, 0.09, 8.45], [5.38, 3.83, 8.45], [5.34, 5.86, 8.44], [2.82, 1.96, 8.46], [1.54, 4.14, 9.48], [1.54, 7.59, 9.47], [4.35, 3.64, 10.04], [4.35, 0.26, 10.05], [0.08, 5.86, 10.93], [2.38, 1.95, 11.07], [2.75, 0.02, 11.11], [2.75, 3.89, 11.11], [3.1, 5.86, 11.1], [5.51, 1.95, 11.31], [1.22, 4.21, 12.33], [1.22, 7.52, 12.33], [3.97, 3.6, 12.67], [3.97, 0.31, 12.67], [2.73, 5.86, 13.71], [0.41, 1.95, 13.8], [0.0, 0.0, 13.88], [0.0, 3.91, 13.88], [5.12, 5.86, 13.95], [2.8, 1.95, 14.04], [1.56, 4.22, 15.08], [1.56, 7.51, 15.08], [4.33, 3.6, 15.44], [4.33, 0.31, 15.44], [0.04, 5.86, 16.48], [2.35, 1.95, 16.57], [2.77, 0.0, 16.65], [2.77, 3.91, 16.65], [3.18, 5.86, 16.72], [5.5, 1.95, 16.81], [1.21, 4.22, 17.85], [1.21, 7.51, 17.85], [3.97, 3.6, 18.22], [3.97, 0.31, 18.22], [2.73, 5.86, 19.25], [0.41, 1.95, 19.34], [0.0, 0.0, 19.42], [0.0, 3.91, 19.42], [5.12, 5.86, 19.5], [2.8, 1.95, 19.58], [1.56, 4.22, 20.62], [1.56, 7.51, 20.62], [4.33, 3.62, 20.96], [4.33, 0.29, 20.96], [0.04, 5.86, 22.02], [2.42, 1.96, 22.11], [2.78, 0.0, 22.15], [2.78, 3.91, 22.15], [3.16, 5.87, 22.2], [5.52, 1.96, 22.31], [1.24, 4.18, 23.36], [1.24, 7.54, 23.36], [4.01, 3.63, 23.71], [4.01, 0.28, 23.71], [2.74, 5.87, 24.69], [0.42, 1.96, 24.8], [0.03, 0.01, 24.92], [0.03, 3.9, 24.92], [5.14, 5.87, 24.91], [2.81, 1.96, 25.02], [1.56, 4.27, 26.08], [1.56, 7.46, 26.08], [0.83, 4.03, 46.35], [0.83, 7.7, 46.35], [0.04, 1.96, 45.72], [3.27, 5.87, 45.8], [2.6, 7.73, 45.39], [2.6, 4.0, 45.39], [2.43, 1.96, 45.41], [5.5, 5.87, 45.23], [4.38, 3.53, 44.25], [4.37, 0.38, 44.25], [1.69, 4.28, 43.64], [1.68, 7.45, 43.64], [2.86, 1.95, 42.85], [4.97, 5.86, 42.72], [5.5, 7.81, 42.5], [5.5, 3.92, 42.5], [0.53, 1.95, 42.33], [2.7, 5.86, 42.13], [3.84, 3.53, 41.31], [3.83, 0.38, 41.32], [1.07, 4.29, 40.69], [1.07, 7.44, 40.69], [5.46, 1.95, 39.88], [3.33, 5.86, 39.75], [2.76, 7.82, 39.53], [2.76, 3.91, 39.53], [2.2, 1.95, 39.3], [0.07, 5.86, 39.18], [4.45, 3.53, 38.36], [4.46, 0.38, 38.36], [1.69, 4.29, 37.74], [1.69, 7.44, 37.74], [2.83, 1.95, 36.92], [4.96, 5.86, 36.8], [5.53, 7.82, 36.57], [5.53, 3.91, 36.57], [0.56, 1.95, 36.35], [2.69, 5.86, 36.22], [3.84, 3.53, 35.4], [3.83, 0.38, 35.41], [1.07, 4.29, 34.78], [1.07, 7.44, 34.78], [5.46, 1.95, 33.97], [3.33, 5.86, 33.84], [2.76, 7.82, 33.62], [2.76, 3.91, 33.62], [2.2, 1.95, 33.39], [0.07, 5.86, 33.27], [4.45, 3.53, 32.45], [4.46, 0.38, 32.45], [1.68, 4.3, 31.85], [1.68, 7.42, 31.85], [2.83, 1.95, 30.97], [4.99, 5.86, 30.86], [0.01, 0.01, 30.66], [0.01, 3.9, 30.67], [0.57, 1.95, 30.42], [2.7, 5.86, 30.36], [3.89, 3.51, 29.47], [3.89, 0.4, 29.47], [1.12, 4.31, 28.95], [1.12, 7.42, 28.95], [5.49, 1.96, 27.96], [3.28, 5.86, 27.9], [2.76, 0.01, 27.74], [2.76, 3.9, 27.74], [2.26, 1.96, 27.51], [0.06, 5.86, 27.43], [4.41, 3.59, 26.5], [4.41, 0.32, 26.5]], "relaxed_positions_A": [[3.8, 3.82, 7.41], [3.81, 0.09, 7.41], [2.93, 5.87, 8.24], [0.4, 1.96, 8.28], [5.38, 0.09, 8.45], [5.38, 3.83, 8.45], [5.34, 5.86, 8.44], [2.82, 1.96, 8.46], [1.54, 4.14, 9.48], [1.54, 7.59, 9.47], [4.35, 3.64, 10.04], [4.35, 0.26, 10.05], [0.08, 5.86, 10.93], [2.38, 1.95, 11.07], [2.75, 0.02, 11.11], [2.75, 3.89, 11.11], [3.1, 5.86, 11.1], [5.51, 1.95, 11.31], [1.22, 4.21, 12.33], [1.22, 7.52, 12.33], [3.97, 3.6, 12.67], [3.97, 0.31, 12.67], [2.73, 5.86, 13.71], [0.41, 1.95, 13.8], [0.0, 0.0, 13.88], [0.0, 3.91, 13.88], [5.12, 5.86, 13.95], [2.8, 1.95, 14.04], [1.56, 4.22, 15.08], [1.56, 7.51, 15.08], [4.33, 3.6, 15.44], [4.33, 0.31, 15.44], [0.04, 5.86, 16.48], [2.35, 1.95, 16.57], [2.77, 0.0, 16.65], [2.77, 3.91, 16.65], [3.18, 5.86, 16.72], [5.5, 1.95, 16.81], [1.21, 4.22, 17.85], [1.21, 7.51, 17.85], [3.97, 3.6, 18.22], [3.97, 0.31, 18.22], [2.73, 5.86, 19.25], [0.41, 1.95, 19.34], [0.0, 0.0, 19.42], [0.0, 3.91, 19.42], [5.12, 5.86, 19.5], [2.8, 1.95, 19.58], [1.56, 4.22, 20.62], [1.56, 7.51, 20.62], [4.33, 3.6, 20.98], [4.33, 0.31, 20.97], [0.04, 5.86, 22.02], [2.38, 1.95, 22.1], [2.78, 0.0, 22.17], [2.78, 3.9, 22.17], [3.18, 5.86, 22.21], [5.52, 1.95, 22.33], [1.22, 4.21, 23.36], [1.22, 7.52, 23.36], [3.98, 3.6, 23.75], [3.98, 0.3, 23.75], [2.74, 5.86, 24.7], [0.45, 1.95, 24.8], [0.03, 0.02, 24.94], [0.03, 3.89, 24.94], [5.12, 5.86, 24.96], [2.82, 1.95, 25.09], [1.6, 4.3, 26.11], [1.6, 7.43, 26.11], [0.83, 4.03, 46.38], [0.83, 7.7, 46.38], [0.04, 1.96, 45.74], [3.27, 5.86, 45.83], [2.6, 7.73, 45.42], [2.6, 4.0, 45.41], [2.43, 1.96, 45.44], [5.5, 5.87, 45.25], [4.38, 3.53, 44.28], [4.38, 0.38, 44.28], [1.69, 4.28, 43.66], [1.68, 7.44, 43.67], [2.86, 1.95, 42.88], [4.97, 5.86, 42.74], [5.5, 7.81, 42.53], [5.5, 3.92, 42.53], [0.53, 1.95, 42.36], [2.7, 5.86, 42.16], [3.84, 3.53, 41.34], [3.84, 0.38, 41.34], [1.07, 4.29, 40.72], [1.07, 7.44, 40.72], [5.46, 1.95, 39.9], [3.33, 5.86, 39.78], [2.76, 7.82, 39.55], [2.76, 3.91, 39.55], [2.2, 1.95, 39.33], [0.07, 5.86, 39.2], [4.45, 3.53, 38.39], [4.46, 0.38, 38.39], [1.69, 4.29, 37.77], [1.69, 7.44, 37.77], [2.83, 1.95, 36.95], [4.96, 5.86, 36.82], [5.53, 7.82, 36.6], [5.53, 3.91, 36.6], [0.56, 1.95, 36.37], [2.69, 5.86, 36.25], [3.84, 3.53, 35.43], [3.84, 0.38, 35.44], [1.07, 4.29, 34.81], [1.07, 7.44, 34.81], [5.46, 1.95, 33.99], [3.33, 5.86, 33.87], [2.76, 7.82, 33.64], [2.76, 3.91, 33.65], [2.2, 1.95, 33.42], [0.07, 5.86, 33.29], [4.45, 3.53, 32.48], [4.46, 0.38, 32.48], [1.68, 4.31, 31.87], [1.69, 7.41, 31.87], [2.84, 1.95, 31.05], [4.97, 5.86, 30.9], [0.01, 0.0, 30.7], [0.01, 3.9, 30.7], [0.58, 1.95, 30.45], [2.69, 5.86, 30.35], [3.87, 3.49, 29.52], [3.87, 0.42, 29.52], [1.1, 4.33, 28.96], [1.1, 7.4, 28.96], [5.47, 1.95, 28.05], [3.31, 5.86, 27.94], [2.76, 0.01, 27.79], [2.76, 3.89, 27.79], [2.22, 1.95, 27.53], [0.08, 5.86, 27.42], [4.42, 3.57, 26.58], [4.42, 0.34, 26.58]], "largest_force_eV_per_A": 0.059}, "notes_on_the_results": {"warnings": ["In the slab of PrScO₃, the elements' potentials have shifted from the bulk's by amounts that differ by 0.26 eV, and their mean places its edges."]}, "run_times": ["structure search with the learned potential PET-MAD and D3 (140 atoms): 328 s on 16 vCPUs (AMD EPYC).", "r²SCAN+rVV10 potentials and edges of a bulk crystal in our DFT code, 2 runs (20 atoms): 6 to 11 s each on 16 vCPUs (AMD EPYC).", "HSE06 band edges of a bulk crystal in our DFT code (20 atoms): 29 s on 16 vCPUs (AMD EPYC).", "HSE06 band edges of a bulk crystal in our DFT code (20 atoms): 122 s on 60 vCPUs (AMD EPYC).", "r²SCAN+rVV10 relaxation of a slab in our DFT code, 5 runs (70 to 140 atoms): 94 to 704 s each on 16 vCPUs (AMD EPYC, Intel Xeon).", "r²SCAN+rVV10 single point of a slab in our DFT code, 2 runs (140 atoms): 259 to 306 s each on 60 vCPUs (AMD EPYC).", "r²SCAN+rVV10 single point of a slab in our DFT code, 3 runs (70 atoms): 65 to 109 s each on 16 vCPUs (AMD EPYC, Intel Xeon)."]}